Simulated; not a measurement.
{"material": "Pm-3m VRh₃(100) on Pm-3m PbTiO₃(100)", "family": "metals on semiconductors and insulators", "design": {"substrate": "PbTiO3 Pm-3m", "film": "VRh3", "fit": 1}, "method": "One abrupt interface between two stoichiometric slabs in vacuum, at 0 K, with the film strained to the substrate. Indices are on the axes of each space group's standard setting. Each crystal was relaxed beforehand in r²SCAN+rVV10 in VASP. The learned potential PET-MAD ranked its faces and endings, and with D3 chose the arrangement, and but for magnetic metals and some other magnets set the film's thinning and inner displacements and each slab's far face, which DFT holds as they are. r²SCAN+rVV10 in our DFT code (PAW, 480 eV, dipole correction) relaxed up to 6 Å on each side of the interface, and the same atoms of each slab alone, for up to three pairs of endings. The values are those of the pair with the highest work of separation less the cost of its two cuts, which is the potential's less what the bare slabs gain in DFT. Band edges are those of the unstrained bulk crystals in HSE06, plus any spin–orbit shift from r²SCAN in VASP, lined up by the atoms' potentials in each slab's middle, and followed to the interface along any field there.", "check_against_measurements": {"summary": "The barriers were compared with published measurements on 249 pairs, whatever face was measured and with a pair's two barriers related by its measured gap, and were 0.45 eV off for electrons and 0.53 for holes (root mean square), with the largest misses on wide gaps. Their differences between two substrates under one metal beat predicting none, though for electrons only narrowly without the gaps of over 5 eV, but those between two metals on one substrate didn't: they were 0.44 eV off against 0.38, though 70% of those measured at 0.2 eV or more had the right sign. The works were compared with those of 62 pairs, mostly from liquid drops on ceramics or glass and then raised by 28% (the median by which the solid metals' calculated surface energies exceed their liquids' measured surface tensions), and were 0.76 J/m² too high on average, most of all on nitrides, SiC and diamond, and their differences were worse than predicting none (1.04 against 0.54 J/m²). The dipole is unchecked. Where two metals' barriers were calculated to differ by 0.65 eV or more, the measured difference was typically a third of that, so a ranking of metals is the calculation's, and may not hold in real contacts. The 25 electron barriers that were calculated at 0.6 eV or less, with 1.5 eV or more for holes, were 0.5 eV too low on average. About a fifth of the library was added after this comparison: most of its magnets, ordered alloys and semimetals, every crystal of over 24 atoms, and those with Pr, Nd or a noble gas. Eleven electron barriers with those metals, seven of them Cr's, were then 0.77 eV off, or 0.43 without Cr on BN, which was 2.2 eV too low. Three more were stopped unfinished.", "properties": {"electron barrier": {"bar": "missed, with an error in a change of substrate of 0.63 eV, against a bar of 0.40 and 1.31 for predicting no change", "least_change_taken_as_resolved": "0.65 eV"}, "hole barrier": {"bar": "missed, with an error in a change of substrate of 0.80 eV, against a bar of 0.40 and 1.71 for predicting no change", "least_change_taken_as_resolved": "0.8 eV"}}, "failed": {"a barrier's change between two metals on one substrate": "an error of 0.44 eV, against a bar of 0.40 and 0.38 for predicting no change", "work of separation": "an error in a change of 1.04 J/m², against a bar of 0.45 and 0.54 for predicting no change"}}, "known_limit": "Against measurements of liquid metals on crystals with a gap, this method's works of separation did worse than predicting no change. They are those of ideal, clean faces, and can be many times the measured ones, above all on diamond, SiC and nitrides.", "warnings": ["Nothing tests how far the two crystals would react in time, or whether this interface could be grown. Other faces, endings or oxygen contents can give very different values."], "caution": "Some of these results are doubtful; see the notes after them.", "substrate": {"formula": "PbTiO3", "space_group": "Pm-3m", "lattice_lengths_A": [3.93, 3.93, 3.93], "face": "(100)", "cells_in_the_ending": 1, "outer_planes_before_relaxing": "TiO₂, PbO at 2.0 Å", "on_the_relaxed_bare_face": "each element's outermost atom lies at a depth of 0.0 Å for O, 0.1 Å for Ti and 1.8 Å for Pb", "hse06_gap_eV": 2.71, "r2scan_rvv10_gap_without_spin_orbit_coupling_eV": 1.91, "spin_orbit_coupling_included": true, "bare_ionisation_energy_eV": 6.31, "bare_electron_affinity_eV": 3.6}, "film": {"formula": "VRh3", "space_group": "Pm-3m", "lattice_lengths_A": [3.769, 3.769, 3.769], "face": "(100)", "cells_in_the_ending": 1, "outer_planes_before_relaxing": "VRh, Rh₂ at 1.9 Å", "on_the_relaxed_bare_face": "each element's outermost atom lies at a depth of 0.0 Å for Rh and 0.3 Å for V", "note": "The lattice lengths are the unstrained crystal's, and the bare levels the strained film's.", "bare_work_function_eV": 4.91}, "fit": "1 cell of VRh₃(100) on 1 of PbTiO₃(100), with [001] along [010], in 15.4 Å² and 41 atoms; the film is strained by +4.2% and +4.2% in the plane and −3.8% along its normal", "values": {"electron_barrier_eV": 0.3, "hole_barrier_eV": 2.4, "work_of_separation_J_per_m2": 3.41, "shortest_distance_across_A": 1.92, "interface_dipole_eV": 1.0}, "standard_errors": {"electron_barrier_eV": 0.2, "hole_barrier_eV": 0.2, "interface_dipole_eV": 0.2}, "definitions": {"electron_barrier_eV": "The substrate's conduction edge less the Fermi level.", "hole_barrier_eV": "The Fermi level less the substrate's valence edge.", "work_of_separation_J_per_m2": "The energy to part the interface into two relaxed slabs, with the film still strained.", "shortest_distance_across_A": "The shortest distance between an atom of the substrate and one of the film.", "interface_dipole_eV": "How far joining raises the film's levels against the substrate's, from where a common vacuum level puts them.", "standard_errors": "Rough allowances for tied endings, a field in a slab, charge in r²SCAN's bands or a semimetal's gap on the k-mesh. They aren't statistical, and leave out the method's own error."}, "search": ["the learned potential PET-MAD, with D3's dispersion, relaxed 32 placings of 4 pairs of endings, and has a work of separation of 3.52 J/m² for this one", "PbTiO₃ ends, before relaxing and in one cell of its face, in TiO₂, PbO at 2.0 Å", "VRh₃ ends, before relaxing and in one cell of its face, in VRh, Rh₂ at 1.9 Å"], "other_endings": ["in the same DFT with VRh₃ ending in Rh₂, VRh at 1.9 Å, which ranks 0.96 J/m² behind: electron barrier 0.46 eV, hole barrier 2.25 eV, dipole +0.66 eV and work of separation 2.46 J/m², with a bare work function of 4.72 eV for VRh₃ and Rh–O nearest across (its joined cell's furthest atom, of Rh, moved 0.12 Å)", "in the same DFT with PbTiO₃ ending in PbO, TiO₂ at 2.0 Å, which ranks 1.19 J/m² behind: electron barrier 0.20 eV, hole barrier 2.51 eV, dipole +2.22 eV and work of separation 2.22 J/m², with a bare ionisation energy of 5.20 eV for PbTiO₃ and V–O nearest across (its joined cell's furthest atom, of Pb, moved 0.24 Å; less sure, for charge in r²SCAN's own bands)"], "bonding": "shortest distance across 1.92 Å (V–O, the film's atom first); contacts within 1.17 times their covalent radii and 0.7 Å of both atoms' shortest: V–O 6.5 per nm² at 1.92 Å, Rh–O 6.5 per nm² at 2.05 Å", "structure": {"cell_A": [[3.93, 0.0, 0.0], [0.0, 3.93, 0.0], [0.0, 0.0, 46.08]], "symbols": "Pb O Ti O O Pb O Ti O O Pb O Ti O O Pb O Ti O O Pb O Ti O O Rh Rh V Rh Rh Rh V Rh Rh Rh V Rh Rh Rh V Rh", "substrate_atoms": 25, "positions_from_the_learned_potential_A": [[0.44, 0.05, 7.01], [1.83, 1.96, 6.99], [2.09, 1.99, 8.86], [3.89, 1.93, 8.91], [1.84, 3.92, 8.87], [0.21, 0.03, 10.92], [1.88, 1.95, 10.89], [1.96, 1.96, 12.85], [0.0, 1.96, 12.85], [1.96, 0.0, 12.85], [0.0, 0.0, 14.81], [1.96, 1.96, 14.81], [1.96, 1.96, 16.78], [0.0, 1.96, 16.78], [1.96, 0.0, 16.78], [0.0, 0.0, 18.74], [1.96, 1.96, 18.74], [2.03, 1.98, 20.68], [3.89, 1.96, 20.71], [1.89, 3.92, 20.72], [0.21, 0.0, 22.61], [1.86, 1.96, 22.67], [1.99, 1.96, 24.66], [0.02, 1.96, 24.84], [1.97, 3.92, 24.55], [1.99, 1.95, 39.09], [0.02, 3.92, 39.09], [0.03, 1.96, 37.53], [1.98, 3.92, 37.4], [1.98, 1.96, 35.59], [0.02, 3.92, 35.59], [0.02, 1.96, 33.83], [1.98, 3.92, 33.83], [1.98, 1.96, 32.02], [0.02, 3.92, 32.02], [0.02, 1.96, 30.28], [1.98, 3.92, 30.22], [1.98, 1.95, 28.42], [0.01, 3.92, 28.4], [0.02, 1.95, 26.73], [1.97, 3.92, 26.58]], "relaxed_positions_A": [[0.44, 0.05, 7.01], [1.83, 1.96, 6.99], [2.09, 1.99, 8.86], [3.89, 1.93, 8.91], [1.84, 3.92, 8.87], [0.21, 0.03, 10.92], [1.88, 1.95, 10.89], [1.96, 1.96, 12.85], [0.0, 1.96, 12.85], [1.96, 0.0, 12.85], [0.0, 0.0, 14.81], [1.96, 1.96, 14.81], [1.96, 1.96, 16.78], [0.0, 1.96, 16.78], [1.96, 0.0, 16.78], [0.0, 0.0, 18.74], [1.96, 1.96, 18.74], [2.03, 1.97, 20.7], [3.89, 1.96, 20.71], [1.9, 3.93, 20.71], [0.2, 0.0, 22.66], [1.87, 1.96, 22.67], [2.0, 1.96, 24.65], [0.02, 1.96, 24.85], [1.97, 3.93, 24.53], [1.99, 1.96, 39.1], [0.02, 3.93, 39.1], [0.04, 1.97, 37.54], [1.98, 3.92, 37.41], [1.98, 1.96, 35.6], [0.02, 3.92, 35.6], [0.02, 1.96, 33.84], [1.99, 3.92, 33.84], [1.99, 1.96, 32.03], [0.02, 3.92, 32.03], [0.03, 1.96, 30.29], [1.99, 3.92, 30.24], [1.99, 1.96, 28.39], [0.02, 3.93, 28.38], [0.03, 1.96, 26.77], [1.98, 3.93, 26.59]], "largest_force_eV_per_A": 0.02}, "notes_on_the_results": {"warnings": ["The Fermi level has reached r²SCAN's own conduction band, whose carriers hold it back, so the barriers are less sure. The edges are read just behind the relaxed atoms."]}, "run_times": ["structure search with the learned potential PET-MAD and D3 (41 atoms): 115 s on 16 vCPUs (AMD EPYC).", "r²SCAN+rVV10 potentials and edges of a bulk crystal in our DFT code (5 atoms): 7 s on 16 vCPUs (AMD EPYC).", "HSE06 band edges of a bulk crystal in our DFT code (5 atoms): 5 s on 16 vCPUs (AMD EPYC).", "r²SCAN+rVV10 relaxation of a slab in our DFT code, 7 runs (16 to 41 atoms): 27 to 112 s each on 16 vCPUs (AMD EPYC, Intel Xeon).", "r²SCAN+rVV10 single point of a slab in our DFT code, 7 runs (16 to 41 atoms): 13 to 97 s each on 16 vCPUs (AMD EPYC, Intel Xeon)."]}